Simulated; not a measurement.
{"series": "Thermal ALD on Ru(10-11) with Si2H6", "what_changes": "the metal's precursor", "about": "These values are gathered from the members' own records, and the series may have further members that aren't given here. A pair of members is compared in the methods that have both. The methods disagree on it if two put it in opposite orders, each by more than any stated margin, and it's otherwise too close to tell if one is within that margin. Signs are counted likewise. A percentage is null where the mean size is within the margin. Agreement between methods doesn't show that they're right.", "quantities": [{"quantity": "the lowest temperature at which one dose of the precursor by itself leaves a C atom a nm² in broken ligands, in K", "methods_and_checks": ["Our own mean-field simulations of thermal ALD on one face of the film, every 25 °C from 50 to 650 °C, with rate constants from plane-wave DFT: rev-vdW-DF2's structures and vibrations, and each functional's single points. Doses are 10 Pa of the precursor for 2 s and 100 Pa of each co-reactant for 10 s. optB88-vdW is close kin to rev-vdW-DF2, and RPBE has no dispersion, which can give a molecule a false barrier to landing. The model has only the film's own surface and buries free carbon only where a quantity says so, so it can miss the decomposition that ends a real window. It assumes that by-products never return, so that an uphill cycle can run, that a dose of Si or B limits itself, and that just one layer of a compound film can react in a cycle, and mixes freely. It also assumes that H and a co-reactant's own species don't crowd the precursor's, though in DFT's layers they do. Many windows rest on that, so a note gives rev-vdW-DF2's value with shared crowding where it differs. Each cycle has its own list of steps, whose choice can change a carbon-bearing precursor's growth hundreds of times, and decide whether there is any. A full layer can jam, since a step's products need their whole size in it, which can give a false lack of growth. Growth can be very sensitive to those sizes: making one residue 7% smaller cut one cycle's a hundredfold, and giving fragments that differ only in H their own sizes, in place of one, moved some onsets by over 200 K, in several functionals alike. Growth counts as the film's where it's near its composition, the precursor doesn't go on depositing with its residues, and no one foreign solid stays favoured, with over one atom a nm² of its foreign elements on the face, through all the doses (in unlimited growth, the precursor's) of the last cycle, or of most of the last ones where they swing. One usually is after some dose, so a real film may be impure. Growth doesn't count as self-limited where a longer dose of the precursor, or of a co-reactant with Al or Zn, was found to raise the deposit steeply, to several layers. All four functionals put every checked deposition from a halide, a carbonyl or RuO4 too far uphill, by about half of its enthalpy's mean size, so a lack of growth, or etching, may be false even where they agree. This model missed our pass mark against published processes (70% of each outcome right, and temperatures within 50 K, better than guessing their median and 75% in order). So did an earlier version, whose cases guided its changes. It ran at its own doses, on flat faces, and is fitted to no case, but wasn't built blind to any. Growth counted, self-limited or not, at any temperature that the paper tried, unless one foreign solid stayed favoured. The figures are rev-vdW-DF2's. Its new cases are too few for a pass. Of 6 processes that grew the metal, it grew it in 3, but all of those are just old cases with one more dose. In 6 that grew an oxide or a nitride, it grew no metal, but nothing else either. For 7 precursors, its temperatures of decomposition were a mean 219 K from the published ones (42% of the absolute temperature; +162 K with its sign), or 120 K (23%; +40 K) if their carbon can become graphite, against 85 K for guessing their median. Many of the published ones are only upper bounds, and one is disputed. On the old cases, which are no test of the changes, it grew the metal in 19 of the 24 that did (RPBE in 4, and rev-vdW-DF2 in 2 if every adsorbate crowds every other), and wrongly in 3 of the 11 that didn't. It was off by 78 K (16%; +58 K) in 18 lowest reported temperatures of growth, against 47 K for guessing, and by 267 K (50%; +255 K) in 8 of decomposition, or 126 K (24%; +37 K) with graphite, against 86 K. Temperatures outside 50 to 650 °C count as those ends, and without graphite 9 of the 15 precursors didn't decompose below 650 °C. Most of the processes that grew the metal burn the ligands of Ru, Rh or Ir, and none confirms the model's growth from a chloride, or of a silicide or an aluminide. The model also missed our pass mark on published processes for Co, Cu, Ni, Pt, W and four nitrides, with no silicide or aluminide among them. They were listed beforehand, but the model was then changed after runs on closely related cycles, and a few weren't calculated. In rev-vdW-DF2 it grew the metal in 13 of 15 that did (7 if every adsorbate crowds every other, and 4 in RPBE), though two of those were only a Cu precursor's own decomposition. The count stayed at 13 until more of nitrogen's steps were added, which made it 14, but that came after these results had been seen, so the gain is no test. It grew the metal in just 2 of 12 more that had been set aside as poorer tests. It grew a conducting nitride in 2 of 10 that did, and only from 450 °C. Of 28 that gave an oxide, another nitride or nothing, it wrongly grew the conductor in 11 (4 with that crowding), and nothing in 14. With O₂ or O₃ as the only co-reactant, all 12 processes of Co, Cu, Ni and W really gave oxides, but it gave the metal in 7. It was off by a mean 122 K (23% of the absolute temperature; +89 K with its sign) in 11 lowest reported temperatures of growth, most of all on the nitrides, against 79 K for guessing their median. In 11 temperatures of decomposition, many only bounds and none on Cu or Ni, it was off by 264 K (51%; +264 K), or 135 K (26%; +84 K) with graphite, against 66 K. Those figures count as 650 °C the 2 that didn't grow below that, and the 7 that didn't decompose (1 with graphite)."], "members": [{"member": "Ru(Me-amd)2(CO)2", "note": "Perhaps lower in rev-vdW-DF2, r²SCAN+rVV10, optB88-vdW and RPBE. As the precursor lands, a ligand already lets go of much of its hold on the metal, so its binding includes that, and its first barriers aren't those of the whole molecule. Whether a search finds such a form is partly chance, and can make similar precursors' binding differ by over 2 eV. The precursor's carbon has no sink in the model's main runs, so any that stays shuts the face, and limits the growth by assumption. A lack of deposition by the precursor alone, or a window's upper end, is therefore no sign that it's stable. In the other limit, if its carbon can also become graphite with no barrier, which may be too easy, the precursor alone first goes on depositing at 125 °C in rev-vdW-DF2. Only bare C atoms and chains become graphite, so any other fragments can jam the face, and delay that by over 100 K.", "rev-vdW-DF2": 323.0, "r²SCAN+rVV10": 323.0, "optB88-vdW": 323.0, "RPBE": 323.0}, {"member": "Ru(acac)2(CO)2", "note": "Perhaps lower in rev-vdW-DF2, r²SCAN+rVV10, optB88-vdW and RPBE. As the precursor lands, a ligand already lets go of much of its hold on the metal, so its binding includes that, and its first barriers aren't those of the whole molecule. Whether a search finds such a form is partly chance, and can make similar precursors' binding differ by over 2 eV. The precursor's carbon has no sink in the model's main runs, so any that stays shuts the face, and limits the growth by assumption. A lack of deposition by the precursor alone, or a window's upper end, is therefore no sign that it's stable. In the other limit, if its carbon can also become graphite with no barrier, which may be too easy, the precursor alone first goes on depositing at 150 °C in rev-vdW-DF2. Only bare C atoms and chains become graphite, so any other fragments can jam the face, and delay that by over 100 K.", "rev-vdW-DF2": 323.0, "r²SCAN+rVV10": 323.0, "optB88-vdW": 323.0, "RPBE": 323.0}, {"member": "Ru(acac)3", "note": "Perhaps lower in rev-vdW-DF2, r²SCAN+rVV10, optB88-vdW and RPBE. As the precursor lands, a ligand already lets go of much of its hold on the metal, so its binding includes that, and its first barriers aren't those of the whole molecule. Whether a search finds such a form is partly chance, and can make similar precursors' binding differ by over 2 eV. The precursor's carbon has no sink in the model's main runs, so any that stays shuts the face, and limits the growth by assumption. A lack of deposition by the precursor alone, or a window's upper end, is therefore no sign that it's stable. In the other limit, if its carbon can also become graphite with no barrier, which may be too easy, the precursor alone first goes on depositing at 175 °C in rev-vdW-DF2. Only bare C atoms and chains become graphite, so any other fragments can jam the face, and delay that by over 100 K.", "rev-vdW-DF2": 323.0, "r²SCAN+rVV10": 323.0, "optB88-vdW": 323.0, "RPBE": 323.0}], "agreement": {"margin": 25.0, "all methods but RPBE": {"on_each_member's_sign": {"agree": 3, "disagree": 0}, "on_each_pair's_order": {"agree": 0, "disagree": 0, "too_close_to_tell": 3}}, "all methods": {"on_each_member's_sign": {"agree": 3, "disagree": 0}, "on_each_pair's_order": {"agree": 0, "disagree": 0, "too_close_to_tell": 3}}, "r²SCAN+rVV10 against rev-vdW-DF2": {"on_each_member's_sign": {"agree": 3, "disagree": 0}, "on_each_pair's_order": {"agree": 0, "disagree": 0, "too_close_to_tell": 3}, "mean_difference": 0.0, "mean_absolute_difference_as_percent_of_the_mean_size": 0.0, "mean_absolute_difference_in_changes_between_members_as_percent_of_their_mean_size": null}, "optB88-vdW against rev-vdW-DF2": {"on_each_member's_sign": {"agree": 3, "disagree": 0}, "on_each_pair's_order": {"agree": 0, "disagree": 0, "too_close_to_tell": 3}, "mean_difference": 0.0, "mean_absolute_difference_as_percent_of_the_mean_size": 0.0, "mean_absolute_difference_in_changes_between_members_as_percent_of_their_mean_size": null}, "RPBE against rev-vdW-DF2": {"on_each_member's_sign": {"agree": 3, "disagree": 0}, "on_each_pair's_order": {"agree": 0, "disagree": 0, "too_close_to_tell": 3}, "mean_difference": 0.0, "mean_absolute_difference_as_percent_of_the_mean_size": 0.0, "mean_absolute_difference_in_changes_between_members_as_percent_of_their_mean_size": null}}}, {"quantity": "the lowest temperature at which the precursor by itself goes on depositing if its carbon can also become graphite with no barrier, in K", "methods_and_checks": ["Our own mean-field simulations of thermal ALD on one face of the film, every 25 °C from 50 to 650 °C, with rate constants from plane-wave DFT: rev-vdW-DF2's structures and vibrations, and each functional's single points. Doses are 10 Pa of the precursor for 2 s and 100 Pa of each co-reactant for 10 s. optB88-vdW is close kin to rev-vdW-DF2, and RPBE has no dispersion, which can give a molecule a false barrier to landing. The model has only the film's own surface and buries free carbon only where a quantity says so, so it can miss the decomposition that ends a real window. It assumes that by-products never return, so that an uphill cycle can run, that a dose of Si or B limits itself, and that just one layer of a compound film can react in a cycle, and mixes freely. It also assumes that H and a co-reactant's own species don't crowd the precursor's, though in DFT's layers they do. Many windows rest on that, so a note gives rev-vdW-DF2's value with shared crowding where it differs. Each cycle has its own list of steps, whose choice can change a carbon-bearing precursor's growth hundreds of times, and decide whether there is any. A full layer can jam, since a step's products need their whole size in it, which can give a false lack of growth. Growth can be very sensitive to those sizes: making one residue 7% smaller cut one cycle's a hundredfold, and giving fragments that differ only in H their own sizes, in place of one, moved some onsets by over 200 K, in several functionals alike. Growth counts as the film's where it's near its composition, the precursor doesn't go on depositing with its residues, and no one foreign solid stays favoured, with over one atom a nm² of its foreign elements on the face, through all the doses (in unlimited growth, the precursor's) of the last cycle, or of most of the last ones where they swing. One usually is after some dose, so a real film may be impure. Growth doesn't count as self-limited where a longer dose of the precursor, or of a co-reactant with Al or Zn, was found to raise the deposit steeply, to several layers. All four functionals put every checked deposition from a halide, a carbonyl or RuO4 too far uphill, by about half of its enthalpy's mean size, so a lack of growth, or etching, may be false even where they agree. This model missed our pass mark against published processes (70% of each outcome right, and temperatures within 50 K, better than guessing their median and 75% in order). So did an earlier version, whose cases guided its changes. It ran at its own doses, on flat faces, and is fitted to no case, but wasn't built blind to any. Growth counted, self-limited or not, at any temperature that the paper tried, unless one foreign solid stayed favoured. The figures are rev-vdW-DF2's. Its new cases are too few for a pass. Of 6 processes that grew the metal, it grew it in 3, but all of those are just old cases with one more dose. In 6 that grew an oxide or a nitride, it grew no metal, but nothing else either. For 7 precursors, its temperatures of decomposition were a mean 219 K from the published ones (42% of the absolute temperature; +162 K with its sign), or 120 K (23%; +40 K) if their carbon can become graphite, against 85 K for guessing their median. Many of the published ones are only upper bounds, and one is disputed. On the old cases, which are no test of the changes, it grew the metal in 19 of the 24 that did (RPBE in 4, and rev-vdW-DF2 in 2 if every adsorbate crowds every other), and wrongly in 3 of the 11 that didn't. It was off by 78 K (16%; +58 K) in 18 lowest reported temperatures of growth, against 47 K for guessing, and by 267 K (50%; +255 K) in 8 of decomposition, or 126 K (24%; +37 K) with graphite, against 86 K. Temperatures outside 50 to 650 °C count as those ends, and without graphite 9 of the 15 precursors didn't decompose below 650 °C. Most of the processes that grew the metal burn the ligands of Ru, Rh or Ir, and none confirms the model's growth from a chloride, or of a silicide or an aluminide. The model also missed our pass mark on published processes for Co, Cu, Ni, Pt, W and four nitrides, with no silicide or aluminide among them. They were listed beforehand, but the model was then changed after runs on closely related cycles, and a few weren't calculated. In rev-vdW-DF2 it grew the metal in 13 of 15 that did (7 if every adsorbate crowds every other, and 4 in RPBE), though two of those were only a Cu precursor's own decomposition. The count stayed at 13 until more of nitrogen's steps were added, which made it 14, but that came after these results had been seen, so the gain is no test. It grew the metal in just 2 of 12 more that had been set aside as poorer tests. It grew a conducting nitride in 2 of 10 that did, and only from 450 °C. Of 28 that gave an oxide, another nitride or nothing, it wrongly grew the conductor in 11 (4 with that crowding), and nothing in 14. With O₂ or O₃ as the only co-reactant, all 12 processes of Co, Cu, Ni and W really gave oxides, but it gave the metal in 7. It was off by a mean 122 K (23% of the absolute temperature; +89 K with its sign) in 11 lowest reported temperatures of growth, most of all on the nitrides, against 79 K for guessing their median. In 11 temperatures of decomposition, many only bounds and none on Cu or Ni, it was off by 264 K (51%; +264 K), or 135 K (26%; +84 K) with graphite, against 66 K. Those figures count as 650 °C the 2 that didn't grow below that, and the 7 that didn't decompose (1 with graphite)."], "members": [{"member": "Ru(Me-amd)2(CO)2", "note": "No temperature can be given in RPBE. With shared crowding, 423 K. As the precursor lands, a ligand already lets go of much of its hold on the metal, so its binding includes that, and its first barriers aren't those of the whole molecule. Whether a search finds such a form is partly chance, and can make similar precursors' binding differ by over 2 eV. The precursor's carbon has no sink in the model's main runs, so any that stays shuts the face, and limits the growth by assumption. A lack of deposition by the precursor alone, or a window's upper end, is therefore no sign that it's stable. In the other limit, if its carbon can also become graphite with no barrier, which may be too easy, the precursor alone first goes on depositing at 125 °C in rev-vdW-DF2. Only bare C atoms and chains become graphite, so any other fragments can jam the face, and delay that by over 100 K.", "rev-vdW-DF2": 398.0, "r²SCAN+rVV10": 448.0, "optB88-vdW": 398.0}, {"member": "Ru(acac)2(CO)2", "note": "No temperature can be given in RPBE. With shared crowding, 398 K. As the precursor lands, a ligand already lets go of much of its hold on the metal, so its binding includes that, and its first barriers aren't those of the whole molecule. Whether a search finds such a form is partly chance, and can make similar precursors' binding differ by over 2 eV. The precursor's carbon has no sink in the model's main runs, so any that stays shuts the face, and limits the growth by assumption. A lack of deposition by the precursor alone, or a window's upper end, is therefore no sign that it's stable. In the other limit, if its carbon can also become graphite with no barrier, which may be too easy, the precursor alone first goes on depositing at 150 °C in rev-vdW-DF2. Only bare C atoms and chains become graphite, so any other fragments can jam the face, and delay that by over 100 K.", "rev-vdW-DF2": 423.0, "r²SCAN+rVV10": 448.0, "optB88-vdW": 423.0}, {"member": "Ru(acac)3", "note": "No temperature can be given in RPBE. As the precursor lands, a ligand already lets go of much of its hold on the metal, so its binding includes that, and its first barriers aren't those of the whole molecule. Whether a search finds such a form is partly chance, and can make similar precursors' binding differ by over 2 eV. The precursor's carbon has no sink in the model's main runs, so any that stays shuts the face, and limits the growth by assumption. A lack of deposition by the precursor alone, or a window's upper end, is therefore no sign that it's stable. In the other limit, if its carbon can also become graphite with no barrier, which may be too easy, the precursor alone first goes on depositing at 175 °C in rev-vdW-DF2. Only bare C atoms and chains become graphite, so any other fragments can jam the face, and delay that by over 100 K.", "rev-vdW-DF2": 448.0, "r²SCAN+rVV10": 473.0, "optB88-vdW": 448.0}], "agreement": {"margin": 25.0, "all methods": {"on_each_member's_sign": {"agree": 3, "disagree": 0}, "on_each_pair's_order": {"agree": 0, "disagree": 0, "too_close_to_tell": 3}}, "r²SCAN+rVV10 against rev-vdW-DF2": {"on_each_member's_sign": {"agree": 3, "disagree": 0}, "on_each_pair's_order": {"agree": 0, "disagree": 0, "too_close_to_tell": 3}, "mean_difference": 33.3, "mean_absolute_difference_as_percent_of_the_mean_size": 7.9, "mean_absolute_difference_in_changes_between_members_as_percent_of_their_mean_size": 50.0}, "optB88-vdW against rev-vdW-DF2": {"on_each_member's_sign": {"agree": 3, "disagree": 0}, "on_each_pair's_order": {"agree": 1, "disagree": 0, "too_close_to_tell": 2}, "mean_difference": 0.0, "mean_absolute_difference_as_percent_of_the_mean_size": 0.0, "mean_absolute_difference_in_changes_between_members_as_percent_of_their_mean_size": 0.0}}}, {"quantity": "the width of the film's window of self-limited growth up to 400 °C, in K (25 for each temperature in it)", "methods_and_checks": ["Our own mean-field simulations of thermal ALD on one face of the film, every 25 °C from 50 to 650 °C, with rate constants from plane-wave DFT: rev-vdW-DF2's structures and vibrations, and each functional's single points. Doses are 10 Pa of the precursor for 2 s and 100 Pa of each co-reactant for 10 s. optB88-vdW is close kin to rev-vdW-DF2, and RPBE has no dispersion, which can give a molecule a false barrier to landing. The model has only the film's own surface and buries free carbon only where a quantity says so, so it can miss the decomposition that ends a real window. It assumes that by-products never return, so that an uphill cycle can run, that a dose of Si or B limits itself, and that just one layer of a compound film can react in a cycle, and mixes freely. It also assumes that H and a co-reactant's own species don't crowd the precursor's, though in DFT's layers they do. Many windows rest on that, so a note gives rev-vdW-DF2's value with shared crowding where it differs. Each cycle has its own list of steps, whose choice can change a carbon-bearing precursor's growth hundreds of times, and decide whether there is any. A full layer can jam, since a step's products need their whole size in it, which can give a false lack of growth. Growth can be very sensitive to those sizes: making one residue 7% smaller cut one cycle's a hundredfold, and giving fragments that differ only in H their own sizes, in place of one, moved some onsets by over 200 K, in several functionals alike. Growth counts as the film's where it's near its composition, the precursor doesn't go on depositing with its residues, and no one foreign solid stays favoured, with over one atom a nm² of its foreign elements on the face, through all the doses (in unlimited growth, the precursor's) of the last cycle, or of most of the last ones where they swing. One usually is after some dose, so a real film may be impure. Growth doesn't count as self-limited where a longer dose of the precursor, or of a co-reactant with Al or Zn, was found to raise the deposit steeply, to several layers. All four functionals put every checked deposition from a halide, a carbonyl or RuO4 too far uphill, by about half of its enthalpy's mean size, so a lack of growth, or etching, may be false even where they agree. This model missed our pass mark against published processes (70% of each outcome right, and temperatures within 50 K, better than guessing their median and 75% in order). So did an earlier version, whose cases guided its changes. It ran at its own doses, on flat faces, and is fitted to no case, but wasn't built blind to any. Growth counted, self-limited or not, at any temperature that the paper tried, unless one foreign solid stayed favoured. The figures are rev-vdW-DF2's. Its new cases are too few for a pass. Of 6 processes that grew the metal, it grew it in 3, but all of those are just old cases with one more dose. In 6 that grew an oxide or a nitride, it grew no metal, but nothing else either. For 7 precursors, its temperatures of decomposition were a mean 219 K from the published ones (42% of the absolute temperature; +162 K with its sign), or 120 K (23%; +40 K) if their carbon can become graphite, against 85 K for guessing their median. Many of the published ones are only upper bounds, and one is disputed. On the old cases, which are no test of the changes, it grew the metal in 19 of the 24 that did (RPBE in 4, and rev-vdW-DF2 in 2 if every adsorbate crowds every other), and wrongly in 3 of the 11 that didn't. It was off by 78 K (16%; +58 K) in 18 lowest reported temperatures of growth, against 47 K for guessing, and by 267 K (50%; +255 K) in 8 of decomposition, or 126 K (24%; +37 K) with graphite, against 86 K. Temperatures outside 50 to 650 °C count as those ends, and without graphite 9 of the 15 precursors didn't decompose below 650 °C. Most of the processes that grew the metal burn the ligands of Ru, Rh or Ir, and none confirms the model's growth from a chloride, or of a silicide or an aluminide. The model also missed our pass mark on published processes for Co, Cu, Ni, Pt, W and four nitrides, with no silicide or aluminide among them. They were listed beforehand, but the model was then changed after runs on closely related cycles, and a few weren't calculated. In rev-vdW-DF2 it grew the metal in 13 of 15 that did (7 if every adsorbate crowds every other, and 4 in RPBE), though two of those were only a Cu precursor's own decomposition. The count stayed at 13 until more of nitrogen's steps were added, which made it 14, but that came after these results had been seen, so the gain is no test. It grew the metal in just 2 of 12 more that had been set aside as poorer tests. It grew a conducting nitride in 2 of 10 that did, and only from 450 °C. Of 28 that gave an oxide, another nitride or nothing, it wrongly grew the conductor in 11 (4 with that crowding), and nothing in 14. With O₂ or O₃ as the only co-reactant, all 12 processes of Co, Cu, Ni and W really gave oxides, but it gave the metal in 7. It was off by a mean 122 K (23% of the absolute temperature; +89 K with its sign) in 11 lowest reported temperatures of growth, most of all on the nitrides, against 79 K for guessing their median. In 11 temperatures of decomposition, many only bounds and none on Cu or Ni, it was off by 264 K (51%; +264 K), or 135 K (26%; +84 K) with graphite, against 66 K. Those figures count as 650 °C the 2 that didn't grow below that, and the 7 that didn't decompose (1 with graphite)."], "members": [{"member": "Ru(Me-amd)2(CO)2", "note": "As the precursor lands, a ligand already lets go of much of its hold on the metal, so its binding includes that, and its first barriers aren't those of the whole molecule. Whether a search finds such a form is partly chance, and can make similar precursors' binding differ by over 2 eV. The precursor's carbon has no sink in the model's main runs, so any that stays shuts the face, and limits the growth by assumption. A lack of deposition by the precursor alone, or a window's upper end, is therefore no sign that it's stable. In the other limit, if its carbon can also become graphite with no barrier, which may be too easy, the precursor alone first goes on depositing at 125 °C in rev-vdW-DF2. Only bare C atoms and chains become graphite, so any other fragments can jam the face, and delay that by over 100 K.", "rev-vdW-DF2": 0.0, "r²SCAN+rVV10": 0.0, "optB88-vdW": 0.0, "RPBE": 0.0}, {"member": "Ru(acac)2(CO)2", "note": "As the precursor lands, a ligand already lets go of much of its hold on the metal, so its binding includes that, and its first barriers aren't those of the whole molecule. Whether a search finds such a form is partly chance, and can make similar precursors' binding differ by over 2 eV. The precursor's carbon has no sink in the model's main runs, so any that stays shuts the face, and limits the growth by assumption. A lack of deposition by the precursor alone, or a window's upper end, is therefore no sign that it's stable. In the other limit, if its carbon can also become graphite with no barrier, which may be too easy, the precursor alone first goes on depositing at 150 °C in rev-vdW-DF2. Only bare C atoms and chains become graphite, so any other fragments can jam the face, and delay that by over 100 K.", "rev-vdW-DF2": 0.0, "r²SCAN+rVV10": 0.0, "optB88-vdW": 0.0, "RPBE": 0.0}, {"member": "Ru(acac)3", "note": "As the precursor lands, a ligand already lets go of much of its hold on the metal, so its binding includes that, and its first barriers aren't those of the whole molecule. Whether a search finds such a form is partly chance, and can make similar precursors' binding differ by over 2 eV. The precursor's carbon has no sink in the model's main runs, so any that stays shuts the face, and limits the growth by assumption. A lack of deposition by the precursor alone, or a window's upper end, is therefore no sign that it's stable. In the other limit, if its carbon can also become graphite with no barrier, which may be too easy, the precursor alone first goes on depositing at 175 °C in rev-vdW-DF2. Only bare C atoms and chains become graphite, so any other fragments can jam the face, and delay that by over 100 K.", "rev-vdW-DF2": 0.0, "r²SCAN+rVV10": 0.0, "optB88-vdW": 0.0, "RPBE": 0.0}, {"member": "RuO4", "note": "RuO3 or SiO leaves as fast as its vapour pressure in the model allows at 425 to 650 °C in rev-vdW-DF2; 625 to 650 °C in r²SCAN+rVV10; 450 to 650 °C in optB88-vdW; 425 to 475 °C in RPBE. That rate is an upper bound, and the pressure can be several powers of ten off, so any etching, onset or end of growth there is unsure. Up to 400 °C the film is etched as RuO3 in only some functionals (300 to 400 °C in RPBE), so that may be their error. At 300 °C that gas's vapour pressure is about 1e-9 Pa in rev-vdW-DF2, 1e-15 Pa in r²SCAN+rVV10, 1e-10 Pa in optB88-vdW and 1e3 Pa in RPBE. In rev-vdW-DF2 at 50 to 450 °C the cycles leave over 1.5 units of adsorbed oxide on each nm². It's crowded by its footprint, a rough rule on which the growth can depend strongly.", "rev-vdW-DF2": 0.0, "r²SCAN+rVV10": 0.0, "optB88-vdW": 0.0, "RPBE": 0.0}], "agreement": {"margin": 25.0, "all methods but RPBE": {"on_each_member's_sign": {"agree": 0, "disagree": 0, "too_close_to_tell": 4}, "on_each_pair's_order": {"agree": 0, "disagree": 0, "too_close_to_tell": 6}}, "all methods": {"on_each_member's_sign": {"agree": 0, "disagree": 0, "too_close_to_tell": 4}, "on_each_pair's_order": {"agree": 0, "disagree": 0, "too_close_to_tell": 6}}, "r²SCAN+rVV10 against rev-vdW-DF2": {"on_each_member's_sign": {"agree": 0, "disagree": 0, "too_close_to_tell": 4}, "on_each_pair's_order": {"agree": 0, "disagree": 0, "too_close_to_tell": 6}, "mean_difference": 0.0, "mean_absolute_difference_as_percent_of_the_mean_size": null, "mean_absolute_difference_in_changes_between_members_as_percent_of_their_mean_size": null}, "optB88-vdW against rev-vdW-DF2": {"on_each_member's_sign": {"agree": 0, "disagree": 0, "too_close_to_tell": 4}, "on_each_pair's_order": {"agree": 0, "disagree": 0, "too_close_to_tell": 6}, "mean_difference": 0.0, "mean_absolute_difference_as_percent_of_the_mean_size": null, "mean_absolute_difference_in_changes_between_members_as_percent_of_their_mean_size": null}, "RPBE against rev-vdW-DF2": {"on_each_member's_sign": {"agree": 0, "disagree": 0, "too_close_to_tell": 4}, "on_each_pair's_order": {"agree": 0, "disagree": 0, "too_close_to_tell": 6}, "mean_difference": 0.0, "mean_absolute_difference_as_percent_of_the_mean_size": null, "mean_absolute_difference_in_changes_between_members_as_percent_of_their_mean_size": null}}}]}